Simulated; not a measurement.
{"series": "Adsorption of H2O on wurtzite ZnO(10-10)", "what_changes": "how the surface is ended", "about": "These values are gathered from the members' own records, and the series may have further members that aren't given here. A pair of members is compared in the methods that have both. The methods disagree on it if two put it in opposite orders, each by more than any stated margin, and it's otherwise too close to tell if one is within that margin. Signs are counted likewise. A percentage is null where the mean size is within the margin. Agreement between methods doesn't show that they're right.", "quantities": [{"quantity": "adsorption energy, in eV", "methods_and_checks": ["Plane-wave PAW DFT, with one adsorbate in a periodic slab's cell. A learned potential proposed the poses, r²SCAN+rVV10 relaxed the best, and the other functionals took its lowest structure, which they relaxed again on metals and left as it was elsewhere, so another form may be lower in them. Each value is for the lowest structure found in which the adsorbate stays whole, counted from the clean slab and the free adsorbate, and is negative for binding. A member that reacted in every start, or in effect in its lowest structure, is missing. Reactions weren't searched for and no barrier was calculated, so a member with no remark on a lower product may be only metastable too. Members can also differ in their cell, as each one's coverage shows, and unlike surfaces in their slab's thickness and in how fully they're ended."], "members": [{"member": "bare wurtzite ZnO(10-10)", "note": "0.7 per nm²; O bonded to the surface's Zn at 2.03 Å, hydrogen-bonded", "r²SCAN+rVV10": -1.28, "rev-vdW-DF2": -1.14, "RPBE-D3": -1.14, "HSE06-D3": -1.19, "ωB97M-V": -1.22}, {"member": "fluorinated wurtzite ZnO(10-10), with 11.9 F per nm²", "note": "0.7 per nm²; O bonded to the surface's Zn at 2.03 Å, hydrogen-bonded; counted from a metastable form of the clean slab; its class is unchecked against measurements", "r²SCAN+rVV10": -0.88, "rev-vdW-DF2": -0.7, "RPBE-D3": -0.66, "HSE06-D3": -0.73, "ωB97M-V": -0.75}, {"member": "hydroxylated wurtzite ZnO(10-10), with 3.0 terminal OH, 3.0 bridging OH and 3.0 H₂O per nm²", "note": "0.7 per nm²; hydrogen-bonded; its class is unchecked against measurements", "r²SCAN+rVV10": -0.66, "rev-vdW-DF2": -0.58, "RPBE-D3": -0.52, "HSE06-D3": -0.62, "ωB97M-V": -0.54}], "agreement": {"margin": 0.05, "all methods": {"on_each_member's_sign": {"agree": 3, "disagree": 0}, "on_each_pair's_order": {"agree": 3, "disagree": 0}}, "rev-vdW-DF2 against r²SCAN+rVV10": {"on_each_member's_sign": {"agree": 3, "disagree": 0}, "on_each_pair's_order": {"agree": 3, "disagree": 0}, "mean_difference": 0.133, "mean_absolute_difference_as_percent_of_the_mean_size": 14.2, "mean_absolute_difference_in_changes_between_members_as_percent_of_their_mean_size": 16.1}, "RPBE-D3 against r²SCAN+rVV10": {"on_each_member's_sign": {"agree": 3, "disagree": 0}, "on_each_pair's_order": {"agree": 3, "disagree": 0}, "mean_difference": 0.167, "mean_absolute_difference_as_percent_of_the_mean_size": 17.7, "mean_absolute_difference_in_changes_between_members_as_percent_of_their_mean_size": 12.9}, "HSE06-D3 against r²SCAN+rVV10": {"on_each_member's_sign": {"agree": 3, "disagree": 0}, "on_each_pair's_order": {"agree": 3, "disagree": 0}, "mean_difference": 0.0933, "mean_absolute_difference_as_percent_of_the_mean_size": 9.9, "mean_absolute_difference_in_changes_between_members_as_percent_of_their_mean_size": 17.7}, "ωB97M-V against r²SCAN+rVV10": {"on_each_member's_sign": {"agree": 3, "disagree": 0}, "on_each_pair's_order": {"agree": 3, "disagree": 0}, "mean_difference": 0.103, "mean_absolute_difference_as_percent_of_the_mean_size": 11.0, "mean_absolute_difference_in_changes_between_members_as_percent_of_their_mean_size": 11.3}}}]}